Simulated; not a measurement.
{"material": "P-62m Pd₂Si(11-21) on P6₃mc AlN(11-20)", "family": "metals on semiconductors and insulators", "design": {"substrate": "AlN", "film": "Pd2Si", "fit": 1}, "method": "One abrupt interface between two stoichiometric slabs in vacuum, at 0 K, with the film strained to the substrate. Each crystal was relaxed beforehand in r²SCAN+rVV10 in VASP. The learned potential PET-MAD ranked its faces and endings, and with D3 chose the arrangement, and but for a ferromagnet set the film's thinning and inner displacements and each slab's far face, which DFT holds as they are. r²SCAN+rVV10 in our DFT code (PAW, 480 eV, dipole correction) relaxed up to 6 Å on each side of the interface, and the same atoms of each slab alone, for up to three pairs of endings. The values are those of the pair with the highest work of separation less what its two cuts cost in the potential. Band edges are those of the unstrained bulk crystals in HSE06, plus any spin–orbit shift from r²SCAN in VASP, lined up by the atoms' potentials in each slab's middle, and followed to the interface along any field there.", "check_against_measurements": {"summary": "The barriers were compared with published measurements on 249 pairs, whatever face was measured and with a pair's two barriers related by its measured gap, and were 0.45 eV off for electrons and 0.53 for holes (root mean square), with the largest misses on wide gaps. Their differences between two substrates under one metal beat predicting none, though for electrons only narrowly without the gaps of over 5 eV, but those between two metals on one substrate didn't: they were 0.44 eV off against 0.38, though 70% of those measured at 0.2 eV or more had the right sign. The works were compared with those of 62 pairs, mostly from liquid drops on ceramics or glass and then raised by 28% (the median by which the solid metals' calculated surface energies exceed their liquids' measured surface tensions), and were 0.76 J/m² too high on average, most of all on nitrides, SiC and diamond, and their differences were worse than predicting none (1.04 against 0.54 J/m²). The dipole is unchecked. Where two metals' barriers were calculated to differ by 0.65 eV or more, the measured difference was typically a third of that, so a ranking of metals is the calculation's, and may not hold in real contacts. The 25 electron barriers that were calculated at 0.6 eV or less, with 1.5 eV or more for holes, were 0.5 eV too low on average. About a fifth of the library was added after this comparison: most of its magnets, ordered alloys and semimetals, every crystal of over 24 atoms, and those with Pr, Nd or a noble gas. Eleven electron barriers with those metals, seven of them Cr's, were then 0.77 eV off, or 0.43 without Cr on BN, which was 2.2 eV too low. Three more were stopped unfinished.", "properties": {"electron barrier": {"bar": "missed, with an error in a change of substrate of 0.63 eV, against a bar of 0.40 and 1.31 for predicting no change", "least_change_taken_as_resolved": "0.65 eV"}, "hole barrier": {"bar": "missed, with an error in a change of substrate of 0.80 eV, against a bar of 0.40 and 1.71 for predicting no change", "least_change_taken_as_resolved": "0.8 eV"}}, "failed": {"a barrier's change between two metals on one substrate": "an error of 0.44 eV, against a bar of 0.40 and 0.38 for predicting no change", "work of separation": "an error in a change of 1.04 J/m², against a bar of 0.45 and 0.54 for predicting no change"}}, "known_limit": "Against measurements of liquid metals on crystals with a gap, this method's works of separation did worse than predicting no change. They are those of ideal, clean faces, and can be many times the measured ones, above all on diamond, SiC and nitrides.", "warnings": ["Nothing tests whether the two crystals would react, or whether this interface could be grown. Other faces, endings or oxygen contents can give very different values."], "caution": "Some of these results are doubtful; see the notes after them.", "substrate": {"formula": "AlN", "space_group": "P6_3mc", "lattice_lengths_A": [3.102, 3.102, 4.972], "face": "(11-20)", "cells_in_the_ending": 1, "outer_planes_before_relaxing": "Al₂N₂, Al₂N₂ at 1.6 Å", "hse06_gap_eV": 5.64, "spin_orbit_coupling_included": false, "bare_ionisation_energy_eV": 6.85, "bare_electron_affinity_eV": 1.2}, "film": {"formula": "Pd2Si", "space_group": "P-62m", "lattice_lengths_A": [6.466, 6.466, 3.492], "face": "(11-21)", "cells_in_the_ending": 1, "outer_planes_before_relaxing": "Pd₂Si₂, Pd₃ at 0.6 Å, PdSi at 1.2 Å, Pd₂Si₂ at 2.5 Å", "bare_work_function_eV": 5.06}, "fit": "1 cell of Pd₂Si(11-21) on 2 of AlN(11-20), with [1-213] along [1-101], in 53.4 Å² and 141 atoms; the film is strained by +4.5% and −4.1% in the plane and +0.6% along its normal", "values": {"electron_barrier_eV": 2.94, "hole_barrier_eV": 2.71, "work_of_separation_J_per_m2": 2.04, "shortest_distance_across_A": 1.76, "interface_dipole_eV": 0.92}, "standard_errors": {}, "definitions": {"electron_barrier_eV": "The substrate's conduction edge less the Fermi level.", "hole_barrier_eV": "The Fermi level less the substrate's valence edge.", "work_of_separation_J_per_m2": "The energy to part the interface into two relaxed slabs, with the film still strained.", "shortest_distance_across_A": "The shortest distance between an atom of the substrate and one of the film.", "interface_dipole_eV": "How far joining raises the film's levels against the substrate's, from where a common vacuum level puts them."}, "search": ["the learned potential PET-MAD, with D3's dispersion, relaxed 32 placings, and has a work of separation of 2.19 J/m² for this one", "AlN ends, before relaxing and in one cell of its face, in Al₂N₂, Al₂N₂ at 1.6 Å", "Pd₂Si ends, before relaxing and in one cell of its face, in Pd₂Si₂, Pd₃ at 0.6 Å, PdSi at 1.2 Å, Pd₂Si₂ at 2.5 Å"], "other_endings": [], "bonding": "shortest distance across 1.76 Å (Si–N, the film's atom first); contacts within 1.17 times their covalent radii and 0.7 Å of both atoms' shortest: Si–N 3.7 per nm² at 1.76–1.78 Å, Pd–N 3.7 per nm² at 2.20–2.27 Å, Pd–Al 13.1 per nm² at 2.50–2.94 Å", "structure": {"cell_A": [[4.972, 5.372, 0.0], [-4.972, 5.372, 0.0], [0.0, 0.0, 43.2]], "symbols": "Al Al N N Al Al N N Al Al N N Al Al N N Al Al N N Al Al N N Al Al N N Al Al N N Al Al N N Al Al N N Al Al N N Al Al N N Al Al N N Al Al N N Al Al N N Al Al N N Al Al N N Al Al N N Al Al N N Al Al N N Al Al N N Al Al N N Al Al N N Al Al N N Si Pd Pd Pd Pd Pd Pd Si Si Si Pd Pd Pd Pd Pd Pd Si Si Si Pd Pd Pd Pd Pd Pd Si Si Si Pd Pd Pd Pd Pd Pd Si Si Si Pd Pd Pd Pd Pd Pd Si Si", "substrate_atoms": 96, "positions_from_the_learned_potential_A": [[-0.1, 6.11, 7.07], [2.38, 4.64, 7.07], [-1.86, 6.27, 6.9], [0.62, 4.48, 6.9], [0.0, 8.94, 8.38], [-2.48, 7.18, 8.38], [3.08, 3.58, 8.42], [0.59, 1.79, 8.42], [-0.01, 6.26, 9.99], [2.48, 4.48, 9.99], [-1.91, 6.28, 9.97], [0.58, 4.47, 9.97], [-0.01, 8.95, 11.53], [-2.49, 7.17, 11.53], [3.07, 3.58, 11.53], [0.58, 1.79, 11.53], [-0.01, 6.27, 13.08], [2.48, 4.48, 13.08], [-1.91, 6.27, 13.08], [0.58, 4.48, 13.08], [-0.01, 8.95, 14.63], [-2.49, 7.16, 14.63], [3.07, 3.58, 14.63], [0.58, 1.79, 14.63], [-0.01, 6.27, 16.18], [2.48, 4.48, 16.18], [-1.91, 6.27, 16.18], [0.58, 4.48, 16.18], [-0.01, 8.95, 17.73], [-2.49, 7.16, 17.73], [3.07, 3.58, 17.73], [0.58, 1.79, 17.73], [-0.01, 6.27, 19.26], [2.48, 4.48, 19.27], [-1.91, 6.27, 19.28], [0.58, 4.48, 19.28], [-0.01, 8.95, 20.82], [-2.49, 7.17, 20.81], [3.07, 3.59, 20.83], [0.58, 1.79, 20.82], [-0.01, 6.26, 22.36], [2.49, 4.49, 22.38], [-1.91, 6.26, 22.37], [0.6, 4.49, 22.36], [-0.07, 8.92, 23.92], [-2.47, 7.17, 23.89], [3.05, 3.53, 23.86], [0.58, 1.8, 23.86], [-0.1, 0.73, 7.07], [-2.59, 4.64, 7.07], [3.11, 6.27, 6.9], [0.62, 9.85, 6.9], [0.0, 3.57, 8.38], [2.49, 7.18, 8.38], [-1.89, 3.58, 8.42], [0.59, 7.16, 8.42], [-0.01, 0.89, 9.99], [-2.49, 4.48, 9.99], [3.06, 6.28, 9.97], [0.58, 9.84, 9.97], [-0.01, 3.58, 11.53], [2.48, 7.17, 11.53], [-1.9, 3.58, 11.53], [0.58, 7.16, 11.53], [-0.01, 0.9, 13.08], [-2.49, 4.48, 13.08], [3.07, 6.27, 13.08], [0.58, 9.85, 13.08], [-0.01, 3.58, 14.63], [2.48, 7.16, 14.63], [-1.91, 3.58, 14.63], [0.58, 7.16, 14.63], [-0.01, 0.9, 16.18], [-2.49, 4.48, 16.18], [3.07, 6.27, 16.18], [0.58, 9.85, 16.18], [-0.01, 3.58, 17.73], [2.48, 7.16, 17.73], [-1.91, 3.58, 17.73], [0.58, 7.16, 17.73], [-0.01, 0.89, 19.27], [-2.5, 4.48, 19.27], [3.07, 6.27, 19.28], [0.58, 9.85, 19.28], [-0.01, 3.58, 20.81], [2.47, 7.16, 20.82], [-1.91, 3.58, 20.82], [0.58, 7.16, 20.82], [-0.03, 0.87, 22.33], [-2.51, 4.49, 22.34], [3.07, 6.27, 22.4], [0.57, 9.85, 22.4], [0.09, 3.63, 23.9], [2.43, 7.19, 23.9], [-1.83, 3.59, 23.83], [0.61, 7.2, 23.83], [1.27, 7.58, 36.25], [-1.29, 2.21, 36.3], [1.57, 2.21, 35.8], [-0.69, 8.99, 35.88], [-0.69, 6.18, 35.88], [2.1, 5.48, 35.31], [-2.88, 4.32, 35.31], [-0.09, 3.99, 35.32], [-0.09, 0.43, 35.32], [-1.68, 7.58, 34.12], [0.82, 7.58, 33.86], [-1.21, 2.22, 33.49], [1.33, 3.64, 33.4], [-3.65, 6.16, 33.4], [-0.88, 5.38, 33.18], [-0.87, 9.78, 33.17], [-2.97, 3.98, 32.8], [2.01, 5.82, 32.8], [0.6, 2.22, 31.6], [-1.8, 7.58, 31.61], [1.08, 7.58, 31.12], [-1.35, 3.63, 31.05], [3.63, 6.17, 31.05], [-3.52, 5.45, 30.71], [1.47, 4.39, 30.67], [-0.66, 9.35, 30.55], [-0.63, 5.82, 30.45], [2.83, 7.57, 29.13], [0.35, 2.32, 29.14], [-1.73, 7.55, 28.79], [0.84, 8.88, 28.73], [0.85, 6.15, 28.5], [3.76, 5.4, 28.4], [-1.52, 4.56, 28.45], [1.79, 4.04, 28.13], [-3.59, 5.81, 28.25], [-0.28, 7.72, 26.82], [2.86, 7.19, 26.42], [0.15, 3.35, 26.54], [2.9, 3.99, 26.05], [-2.26, 6.4, 26.26], [0.49, 5.86, 25.58], [0.73, 9.83, 26.19], [-1.94, 4.15, 25.5], [0.11, 1.22, 25.47]], "relaxed_positions_A": [[-0.1, 6.11, 7.07], [2.38, 4.64, 7.07], [-1.86, 6.27, 6.9], [0.62, 4.48, 6.9], [0.0, 8.94, 8.38], [-2.48, 7.18, 8.38], [3.08, 3.58, 8.42], [0.59, 1.79, 8.42], [-0.01, 6.26, 9.99], [2.48, 4.48, 9.99], [-1.91, 6.28, 9.97], [0.58, 4.47, 9.97], [-0.01, 8.95, 11.53], [-2.49, 7.17, 11.53], [3.07, 3.58, 11.53], [0.58, 1.79, 11.53], [-0.01, 6.27, 13.08], [2.48, 4.48, 13.08], [-1.91, 6.27, 13.08], [0.58, 4.48, 13.08], [-0.01, 8.95, 14.63], [-2.49, 7.16, 14.63], [3.07, 3.58, 14.63], [0.58, 1.79, 14.63], [-0.01, 6.27, 16.18], [2.48, 4.48, 16.18], [-1.91, 6.27, 16.18], [0.58, 4.48, 16.18], [-0.01, 8.95, 17.73], [-2.49, 7.16, 17.73], [3.07, 3.58, 17.73], [0.58, 1.79, 17.73], [-0.01, 6.27, 19.28], [2.48, 4.48, 19.28], [-1.91, 6.27, 19.28], [0.58, 4.47, 19.28], [-0.01, 8.95, 20.84], [-2.49, 7.17, 20.84], [3.07, 3.59, 20.83], [0.58, 1.79, 20.83], [-0.01, 6.26, 22.38], [2.5, 4.49, 22.4], [-1.9, 6.25, 22.38], [0.61, 4.49, 22.36], [-0.05, 8.93, 23.96], [-2.46, 7.15, 23.93], [3.06, 3.53, 23.87], [0.59, 1.79, 23.89], [-0.1, 0.73, 7.07], [-2.59, 4.64, 7.07], [3.11, 6.27, 6.9], [0.62, 9.85, 6.9], [0.0, 3.57, 8.38], [2.49, 7.18, 8.38], [-1.89, 3.58, 8.42], [0.59, 7.16, 8.42], [-0.01, 0.89, 9.99], [-2.49, 4.48, 9.99], [3.06, 6.28, 9.97], [0.58, 9.84, 9.97], [-0.01, 3.58, 11.53], [2.48, 7.17, 11.53], [-1.9, 3.58, 11.53], [0.58, 7.16, 11.53], [-0.01, 0.9, 13.08], [-2.49, 4.48, 13.08], [3.07, 6.27, 13.08], [0.58, 9.85, 13.08], [-0.01, 3.58, 14.63], [2.48, 7.16, 14.63], [-1.91, 3.58, 14.63], [0.58, 7.16, 14.63], [-0.01, 0.9, 16.18], [-2.49, 4.48, 16.18], [3.07, 6.27, 16.18], [0.58, 9.85, 16.18], [-0.01, 3.58, 17.73], [2.48, 7.16, 17.73], [-1.91, 3.58, 17.73], [0.58, 7.16, 17.73], [-0.01, 0.89, 19.28], [-2.5, 4.48, 19.28], [3.07, 6.27, 19.29], [0.58, 9.85, 19.28], [-0.01, 3.58, 20.83], [2.47, 7.16, 20.85], [-1.9, 3.58, 20.82], [0.58, 7.16, 20.81], [-0.01, 0.87, 22.36], [-2.51, 4.49, 22.35], [3.09, 6.27, 22.41], [0.58, 9.85, 22.4], [0.12, 3.63, 23.93], [2.46, 7.18, 23.95], [-1.81, 3.59, 23.82], [0.63, 7.21, 23.81], [1.23, 7.58, 36.29], [-1.33, 2.21, 36.34], [1.53, 2.21, 35.83], [-0.73, 8.99, 35.92], [-0.73, 6.18, 35.92], [2.06, 5.48, 35.35], [-2.92, 4.32, 35.35], [-0.13, 3.99, 35.35], [-0.13, 0.43, 35.36], [-1.72, 7.58, 34.16], [0.78, 7.58, 33.9], [-1.25, 2.22, 33.53], [1.29, 3.64, 33.43], [-3.69, 6.16, 33.44], [-0.92, 5.38, 33.21], [-0.91, 9.78, 33.21], [-3.01, 3.98, 32.83], [1.97, 5.82, 32.83], [0.56, 2.22, 31.64], [-1.84, 7.58, 31.64], [1.04, 7.58, 31.15], [-1.39, 3.63, 31.09], [3.59, 6.17, 31.09], [-3.58, 5.44, 30.73], [1.39, 4.43, 30.72], [-0.7, 9.34, 30.57], [-0.69, 5.83, 30.45], [2.82, 7.56, 29.15], [0.33, 2.31, 29.16], [-1.72, 7.58, 28.79], [0.82, 8.88, 28.76], [0.84, 6.15, 28.48], [3.74, 5.39, 28.41], [-1.56, 4.56, 28.49], [1.77, 4.04, 28.18], [-3.58, 5.83, 28.25], [-0.23, 7.75, 26.81], [2.89, 7.24, 26.48], [0.17, 3.43, 26.55], [2.94, 3.98, 26.09], [-2.2, 6.37, 26.29], [0.5, 5.91, 25.57], [0.75, 9.86, 26.21], [-1.93, 4.14, 25.49], [0.13, 1.28, 25.53]], "largest_force_eV_per_A": 0.047}, "notes_on_the_results": {"warnings": ["The interface has rearranged, moving an atom of Si in Pd₂Si by 1.5 Å. The work includes that, and another search could end elsewhere."]}, "run_times": ["structure search with the learned potential PET-MAD and D3 (141 atoms): 410 s on 16 vCPUs (AMD EPYC).", "r²SCAN+rVV10 potentials and edges of a bulk crystal in our DFT code (4 atoms): 4 s on 16 vCPUs (AMD EPYC).", "HSE06 band edges of a bulk crystal in our DFT code (4 atoms): 8 s on 16 vCPUs (Intel Xeon).", "r²SCAN+rVV10 relaxation of a slab in our DFT code, 3 runs (45 to 141 atoms): 33 to 197 s each on 16 vCPUs (AMD EPYC).", "r²SCAN+rVV10 single point of a slab in our DFT code, 3 runs (45 to 141 atoms): 50 to 492 s each on 16 vCPUs (AMD EPYC)."]}